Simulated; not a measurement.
{"material": "P3₁21 Te(10-10) on Imma Zn₂SnO₄(010) [spinel (110)]", "family": "junctions of semiconductors and insulators", "design": {"substrate": "Zn2SnO4", "film": "Te", "fit": 1}, "method": "One abrupt interface between two stoichiometric slabs in vacuum, at 0 K, with the film strained to the substrate. Indices are on the axes of each space group's standard setting. Each crystal was relaxed beforehand in r²SCAN+rVV10 in VASP. The learned potential PET-MAD ranked its faces and endings, and with D3 chose the arrangement, and but for magnetic metals and some other magnets set the film's thinning and inner displacements and each slab's far face, which DFT holds as they are. r²SCAN+rVV10 in our DFT code (PAW, 480 eV, dipole correction) relaxed up to 6 Å on each side of the interface, and the same atoms of each slab alone, for up to three pairs of endings. The values are those of the pair with the highest work of separation less the cost of its two cuts, which is the potential's less what the bare slabs gain in DFT. Band edges are those of the unstrained bulk crystals in HSE06, plus any spin–orbit shift from r²SCAN in VASP, lined up by the atoms' potentials in each slab's middle, and followed to the interface along any field there.", "check_against_measurements": {"summary": "The valence offsets were compared with published measurements on 103 pairs, whatever face was measured, and the conduction offsets on 40, many of them derived from measured gaps. They were 0.91 and 0.93 eV off (root mean square). Half of the valence offsets were within 0.38 eV, but 19 missed by over 1 eV, and the worst by 3.9 eV. Sorted afterwards, those with a face that is said to be made neutral by a partly filled plane, or with a warning of a field, did no better than predicting no change, and those with a gap of over 6 eV were about 1.2 eV off. The work and the dipole are unchecked. About a fifth of the library was added after this comparison: most of its magnets, ordered alloys and semimetals, every crystal of over 24 atoms, and those with Pr, Nd or a noble gas.", "properties": {"valence offset": {"bar": "missed, with a mean error in a change of 0.92 eV, against a bar of 0.35 and 1.76 for predicting no change", "least_change_taken_as_resolved": "0.95 eV"}, "conduction offset": {"bar": "missed, with a mean error in a change of 0.70 eV, against a bar of 0.35 and 1.42 for predicting no change", "least_change_taken_as_resolved": "0.95 eV"}}}, "known_limit": "Our DFT code often warns that a k-mesh, which is shifted off Γ, lacks the crystal's symmetry. For 107 bulk crystals with that warning, the HSE06 gaps were within 0.1 eV of VASP's. Its effect on the slabs is untested.", "warnings": ["Zn₂SnO₄ is a small ordered cell, which stands for a crystal whose mixed atoms are usually disordered. Its gap and band edges may differ from a random one's by a few tenths of an eV.", "Nothing tests how far the two crystals would react in time, or whether this interface could be grown. Other faces, endings or oxygen contents can give very different values."], "substrate": {"formula": "Zn2SnO4", "space_group": "Imma", "lattice_lengths_A": [5.984, 6.236, 8.66], "face": "(010)", "cells_in_the_ending": 1, "outer_planes_before_relaxing": "Sn₂O₄, Zn₄O₄ at 1.7 Å", "on_the_relaxed_bare_face": "each element's outermost atom lies at a depth of 0.0 Å for O, 0.2 Å for Sn and 1.5 Å for Zn", "hse06_gap_eV": 2.82, "r2scan_rvv10_gap_without_spin_orbit_coupling_eV": 1.53, "spin_orbit_coupling_included": true, "bare_ionisation_energy_eV": 7.07, "bare_electron_affinity_eV": 4.25}, "film": {"formula": "Te", "space_group": "P3_121", "lattice_lengths_A": [4.467, 4.467, 5.95], "face": "(10-10)", "cells_in_the_ending": 1, "outer_planes_before_relaxing": "Te, Te at 1.0 Å, Te at 2.1 Å", "note": "The lattice lengths are the unstrained crystal's, and the bare levels the strained film's.", "hse06_gap_eV": 0.41, "r2scan_rvv10_gap_without_spin_orbit_coupling_eV": 0.34, "spin_orbit_coupling_included": true, "bare_ionisation_energy_eV": 4.68, "bare_electron_affinity_eV": 4.27}, "fit": "2 cells of Te(10-10) on 1 of Zn₂SnO₄(010), with [0001] along [100], in 51.8 Å² and 148 atoms; the film is strained by +0.6% and −3.1% in the plane and +1.2% along its normal", "values": {"valence_offset_eV": 2.29, "conduction_offset_eV": -0.11, "work_of_separation_J_per_m2": 0.76, "shortest_distance_across_A": 2.18, "interface_dipole_eV": -0.09, "alignment": "between types I and II, as the two conduction edges are nearly level"}, "standard_errors": {}, "definitions": {"valence_offset_eV": "The film's valence edge less the substrate's.", "conduction_offset_eV": "The film's conduction edge less the substrate's.", "work_of_separation_J_per_m2": "The energy to part the interface into two relaxed slabs, with the film still strained.", "shortest_distance_across_A": "The shortest distance between an atom of the substrate and one of the film.", "interface_dipole_eV": "How far joining raises the film's levels against the substrate's, from where a common vacuum level puts them."}, "search": ["the learned potential PET-MAD, with D3's dispersion, relaxed 32 placings of 2 pairs of endings, and has a work of separation of 0.73 J/m² for this one", "Zn₂SnO₄ ends, before relaxing and in one cell of its face, in Sn₂O₄, Zn₄O₄ at 1.7 Å", "Te ends, before relaxing and in one cell of its face, in Te, Te at 1.0 Å, Te at 2.1 Å", "Zn₂SnO₄'s indices are on its ordered cell's axes, and its (010) is the (110) face of its parent spinel", "Te is chiral, and the search may have laid it in either hand"], "other_endings": ["in the same DFT with Zn₂SnO₄ ending in Zn₄O₄, Sn₂O₄ at 1.6 Å, which ranks 0.27 J/m² behind: valence offset +1.83 eV, conduction offset −0.57 eV, dipole −0.63 eV and work of separation 0.49 J/m², with a bare ionisation energy of 7.14 eV for Zn₂SnO₄ and Te–Zn nearest across (its joined cell's furthest atom, of Zn, moved 0.70 Å)"], "bonding": "shortest distance across 2.18 Å (Te–O, the film's atom first); contacts within 1.17 times their covalent radii and 0.7 Å of both atoms' shortest: Te–O 3.9 per nm² at 2.18–2.31 Å, Te–Sn 3.9 per nm² at 2.93–3.09 Å", "structure": {"cell_A": [[5.984, 0.0, 0.0], [0.0, 8.66, 0.0], [0.0, 0.0, 60.48]], "symbols": "Zn Zn Zn Zn O O O O O O Sn Sn O O Zn Zn Zn Zn O O O O O O Sn Sn O O Zn Zn Zn Zn O O O O O O Sn Sn O O Zn Zn Zn Zn O O O O O O Sn Sn O O Zn Zn Zn Zn O O O O O O Sn Sn O O Zn Zn Zn Zn O O O O O O Sn Sn O O Zn Zn Zn Zn O O O O O O Sn Sn O O Zn Zn Zn Zn O O O O O O Sn Sn O O Te Te Te Te Te Te Te Te Te Te Te Te Te Te Te Te Te Te Te Te Te Te Te Te Te Te Te Te Te Te Te Te Te Te Te Te", "substrate_atoms": 112, "positions_from_the_learned_potential_A": [[1.5, 6.5, 7.02], [4.49, 6.49, 7.02], [0.0, 3.57, 7.21], [2.99, 0.75, 7.21], [1.45, 8.42, 6.78], [1.54, 4.57, 6.78], [4.53, 8.42, 6.78], [4.45, 4.57, 6.78], [2.99, 6.36, 8.33], [0.0, 6.63, 8.33], [2.99, 4.29, 8.17], [0.0, 0.03, 8.17], [2.99, 2.26, 8.36], [5.98, 2.07, 8.36], [4.49, 2.16, 9.87], [1.5, 2.16, 9.87], [2.99, 7.51, 9.91], [0.0, 5.48, 9.91], [4.38, 4.27, 9.82], [4.59, 0.06, 9.82], [1.6, 4.27, 9.82], [1.39, 0.06, 9.82], [5.98, 2.04, 11.3], [2.99, 2.29, 11.3], [0.0, 0.0, 11.38], [2.99, 4.33, 11.38], [0.0, 6.62, 11.49], [2.99, 6.37, 11.49], [1.5, 6.49, 12.94], [4.49, 6.49, 12.94], [0.0, 3.11, 12.94], [2.99, 1.22, 12.94], [1.4, 8.65, 12.94], [1.59, 4.34, 12.94], [4.59, 8.65, 12.94], [4.39, 4.34, 12.94], [2.99, 6.37, 14.39], [5.98, 6.62, 14.39], [2.99, 4.33, 14.5], [5.98, 0.0, 14.5], [2.99, 2.29, 14.6], [5.98, 2.04, 14.6], [4.49, 2.16, 16.06], [1.5, 2.16, 16.06], [2.99, 7.44, 16.06], [0.0, 5.55, 16.06], [4.39, 4.32, 16.06], [4.59, 0.01, 16.06], [1.59, 4.32, 16.06], [1.4, 0.01, 16.06], [0.0, 2.04, 17.51], [2.99, 2.29, 17.51], [0.0, 0.0, 17.62], [2.99, 4.33, 17.62], [5.98, 6.62, 17.72], [2.99, 6.37, 17.72], [1.5, 6.49, 19.17], [4.49, 6.49, 19.17], [5.98, 3.11, 19.17], [2.99, 1.22, 19.17], [1.4, 8.65, 19.17], [1.59, 4.34, 19.17], [4.59, 8.65, 19.17], [4.39, 4.34, 19.17], [2.99, 6.37, 20.63], [5.98, 6.62, 20.63], [2.99, 4.33, 20.73], [0.0, 0.0, 20.73], [2.99, 2.29, 20.84], [0.0, 2.04, 20.84], [4.49, 2.16, 22.29], [1.5, 2.16, 22.29], [2.99, 7.44, 22.29], [0.0, 5.55, 22.29], [4.39, 4.32, 22.29], [4.59, 0.01, 22.29], [1.59, 4.32, 22.29], [1.4, 0.01, 22.29], [0.0, 2.04, 23.75], [2.99, 2.29, 23.75], [0.0, 0.0, 23.85], [2.99, 4.33, 23.85], [0.0, 6.62, 23.96], [2.99, 6.37, 23.96], [1.5, 6.5, 25.39], [4.48, 6.51, 25.39], [0.0, 3.1, 25.39], [2.99, 1.24, 25.42], [1.4, 0.01, 25.42], [1.6, 4.32, 25.42], [4.58, 0.01, 25.41], [4.39, 4.33, 25.42], [2.99, 6.35, 26.84], [5.98, 6.64, 26.82], [3.01, 4.31, 26.97], [5.98, 0.03, 26.96], [2.97, 2.27, 27.15], [5.96, 2.07, 27.07], [4.45, 2.15, 28.57], [1.42, 2.23, 28.56], [2.91, 7.44, 28.47], [0.06, 5.49, 28.36], [4.45, 4.3, 28.52], [4.52, 8.64, 28.49], [1.67, 4.36, 28.56], [1.34, 8.65, 28.55], [5.9, 1.87, 29.92], [2.9, 2.54, 30.15], [5.84, 8.5, 30.05], [3.16, 4.58, 30.12], [0.11, 6.5, 30.04], [3.17, 6.56, 30.16], [3.12, 3.3, 53.7], [5.15, 1.61, 52.77], [1.17, 3.35, 51.66], [3.29, 1.2, 49.72], [5.32, 3.8, 48.71], [1.34, 1.22, 47.68], [3.33, 3.38, 45.82], [5.32, 1.63, 44.8], [1.34, 3.38, 43.77], [3.33, 1.22, 41.91], [5.32, 3.8, 40.88], [1.34, 1.22, 39.85], [3.33, 3.38, 38.0], [5.32, 1.63, 36.97], [1.34, 3.38, 35.89], [3.37, 1.35, 34.03], [5.0, 4.1, 32.53], [1.71, 1.64, 31.81], [3.12, 7.63, 53.7], [5.15, 5.94, 52.77], [1.17, 7.68, 51.66], [3.29, 5.53, 49.72], [5.32, 8.13, 48.71], [1.34, 5.55, 47.68], [3.33, 7.71, 45.82], [5.32, 5.96, 44.8], [1.34, 7.71, 43.77], [3.33, 5.55, 41.91], [5.32, 8.13, 40.88], [1.34, 5.55, 39.85], [3.33, 7.71, 38.0], [5.32, 5.96, 36.97], [1.34, 7.69, 35.94], [3.16, 5.59, 34.05], [5.46, 8.48, 32.95], [1.18, 5.86, 31.82]], "relaxed_positions_A": [[1.5, 6.5, 7.02], [4.49, 6.49, 7.02], [0.0, 3.57, 7.21], [2.99, 0.75, 7.21], [1.45, 8.42, 6.78], [1.54, 4.57, 6.78], [4.53, 8.42, 6.78], [4.45, 4.57, 6.78], [2.99, 6.36, 8.33], [0.0, 6.63, 8.33], [2.99, 4.29, 8.17], [0.0, 0.03, 8.17], [2.99, 2.26, 8.36], [5.98, 2.07, 8.36], [4.49, 2.16, 9.87], [1.5, 2.16, 9.87], [2.99, 7.51, 9.91], [0.0, 5.48, 9.91], [4.38, 4.27, 9.82], [4.59, 0.06, 9.82], [1.6, 4.27, 9.82], [1.39, 0.06, 9.82], [5.98, 2.04, 11.3], [2.99, 2.29, 11.3], [0.0, 0.0, 11.38], [2.99, 4.33, 11.38], [0.0, 6.62, 11.49], [2.99, 6.37, 11.49], [1.5, 6.49, 12.94], [4.49, 6.49, 12.94], [0.0, 3.11, 12.94], [2.99, 1.22, 12.94], [1.4, 8.65, 12.94], [1.59, 4.34, 12.94], [4.59, 8.65, 12.94], [4.39, 4.34, 12.94], [2.99, 6.37, 14.39], [5.98, 6.62, 14.39], [2.99, 4.33, 14.5], [5.98, 0.0, 14.5], [2.99, 2.29, 14.6], [5.98, 2.04, 14.6], [4.49, 2.16, 16.06], [1.5, 2.16, 16.06], [2.99, 7.44, 16.06], [0.0, 5.55, 16.06], [4.39, 4.32, 16.06], [4.59, 0.01, 16.06], [1.59, 4.32, 16.06], [1.4, 0.01, 16.06], [0.0, 2.04, 17.51], [2.99, 2.29, 17.51], [0.0, 0.0, 17.62], [2.99, 4.33, 17.62], [5.98, 6.62, 17.72], [2.99, 6.37, 17.72], [1.5, 6.49, 19.17], [4.49, 6.49, 19.17], [5.98, 3.11, 19.17], [2.99, 1.22, 19.17], [1.4, 8.65, 19.17], [1.59, 4.34, 19.17], [4.59, 8.65, 19.17], [4.39, 4.34, 19.17], [2.99, 6.37, 20.63], [5.98, 6.62, 20.63], [2.99, 4.33, 20.73], [0.0, 0.0, 20.73], [2.99, 2.29, 20.84], [0.0, 2.04, 20.84], [4.49, 2.16, 22.29], [1.5, 2.16, 22.29], [2.99, 7.44, 22.29], [0.0, 5.55, 22.29], [4.39, 4.32, 22.29], [4.59, 0.01, 22.29], [1.59, 4.32, 22.29], [1.4, 0.01, 22.29], [0.0, 2.04, 23.75], [2.99, 2.29, 23.75], [0.0, 0.0, 23.85], [2.99, 4.33, 23.85], [0.0, 6.62, 23.96], [2.99, 6.37, 23.96], [1.5, 6.5, 25.4], [4.48, 6.5, 25.4], [-0.0, 3.1, 25.4], [2.99, 1.24, 25.43], [1.4, 0.01, 25.41], [1.6, 4.32, 25.41], [4.58, 0.01, 25.4], [4.39, 4.32, 25.41], [2.98, 6.34, 26.83], [5.98, 6.65, 26.81], [3.0, 4.3, 26.97], [5.97, 0.04, 26.96], [2.97, 2.27, 27.14], [5.96, 2.07, 27.08], [4.43, 2.15, 28.59], [1.42, 2.22, 28.6], [2.89, 7.44, 28.45], [0.06, 5.48, 28.35], [4.44, 4.3, 28.5], [4.51, 8.63, 28.47], [1.66, 4.36, 28.55], [1.32, 8.65, 28.54], [5.89, 1.85, 29.94], [2.91, 2.54, 30.12], [5.81, 8.48, 30.05], [3.16, 4.58, 30.12], [0.13, 6.5, 30.03], [3.17, 6.55, 30.13], [3.17, 3.29, 53.73], [5.2, 1.6, 52.8], [1.22, 3.34, 51.7], [3.35, 1.19, 49.76], [5.37, 3.79, 48.74], [1.39, 1.21, 47.71], [3.38, 3.37, 45.85], [5.37, 1.62, 44.83], [1.39, 3.37, 43.8], [3.38, 1.2, 41.94], [5.37, 3.79, 40.92], [1.39, 1.21, 39.89], [3.38, 3.37, 38.03], [5.37, 1.62, 37.0], [1.41, 3.37, 35.96], [3.43, 1.38, 34.05], [5.04, 4.1, 32.53], [1.73, 1.57, 31.86], [3.17, 7.62, 53.73], [5.2, 5.93, 52.8], [1.22, 7.67, 51.7], [3.35, 5.52, 49.76], [5.37, 8.12, 48.74], [1.39, 5.54, 47.71], [3.38, 7.7, 45.85], [5.37, 5.95, 44.83], [1.39, 7.7, 43.8], [3.38, 5.53, 41.94], [5.37, 8.12, 40.92], [1.39, 5.54, 39.89], [3.38, 7.7, 38.03], [5.37, 5.95, 37.0], [1.41, 7.68, 35.97], [3.21, 5.6, 34.04], [5.5, 8.46, 32.96], [1.21, 5.89, 31.82]], "largest_force_eV_per_A": 0.035}, "run_times": ["structure search with the learned potential PET-MAD and D3 (148 atoms): 495 s on 16 vCPUs (AMD EPYC).", "r²SCAN+rVV10 potentials and edges of a bulk crystal in our DFT code, 2 runs (3 to 14 atoms): 4 to 10 s each on 16 vCPUs (AMD EPYC).", "HSE06 band edges of a bulk crystal in our DFT code, 2 runs (3 to 14 atoms): 7 to 15 s each on 16 vCPUs (AMD EPYC).", "r²SCAN+rVV10 relaxation of a slab in our DFT code, 5 runs (36 to 148 atoms): 30 to 809 s each on 16 vCPUs (AMD EPYC, Intel Xeon).", "r²SCAN+rVV10 single point of a slab in our DFT code, 5 runs (36 to 148 atoms): 22 to 246 s each on 16 vCPUs (AMD EPYC)."]}